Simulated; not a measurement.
{"formula": "Fr2LiTlCl6", "space_group": "Fm-3m", "property": "Bader charges", "method": {"name": "r²SCAN+rVV10, with Bader's analysis of the density", "program": "our DFT code", "known_error": "In our tests on over 100 crystals, our DFT code's and VASP's mean charges of an element differed by 0.01 e in the median, and by about 0.3 e at most, in perchlorates, where our DFT code's match a calculation with all the electrons."}, "notes": ["A Bader charge is not an oxidation state: in a salt it's usually smaller, and in an alloy it also counts how the atoms share the space.", "Our own script averages the atoms' charges, and gives any maximum of the density on a bond between two like atoms of a non-metal or metalloid to those atoms.", "The values leave out spin–orbit coupling.", "The remaining notes are on the crystal's structure and ground state.", "Nearly all the compounds of Fr from which the hull is built are copies of like elements' compounds, so a missing competing phase is likelier than usual.", "The gap of a halide in r²SCAN+rVV10 is typically 25 to 35% too narrow, by our tests."], "values": {"mean_charges_e": {"Fr": 0.88, "Li": 0.92, "Tl": 1.41, "Cl": -0.68}, "mean_basin_volumes_Å3": {"Fr": 39.2, "Li": 3.9, "Tl": 17.3, "Cl": 30.5}}, "structure": {"cell": {"a": 10.416}, "sites": [["Fr", "8c", 0.25, 0.25, 0.25], ["Li", "4a", 0, 0, 0], ["Tl", "4b", 0.5, 0.5, 0.5], ["Cl", "24e", 0.2499, 0, 0]], "relaxed_in": "r²SCAN+rVV10", "starting_structure": "a guess, made by putting other elements into another crystal's structure, with its cell estimated from like compounds, by learned potentials and a fit to DFT's volumes"}, "ground_state": {"method": "r²SCAN+rVV10", "program": "our DFT code", "energy_above_hull_meV_per_atom": 0, "magnetic_order": "none"}, "run_times": {"this_property": ["Our DFT code, r²SCAN+rVV10 single point with Bader charges (10 atoms, 5×5×5 k-mesh): 31 s on 4 vCPUs (Intel Xeon)."]}}